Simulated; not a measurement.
{"film": "amorphous In–Ga–Zn oxide (In:Ga:Zn = 5:1:6)", "defect": "an added N₂ molecule", "series": "N₂ molecules in amorphous In–Ga–Zn oxide (In:Ga:Zn = 5:1:6), from site to site", "method": "Plane-wave PAW DFT in our DFT code, at the one k-point (¼, ¼, ¼) and at the film's own fixed lattice. r²SCAN found the structures, with the middle of a smooth cutoff at 330 eV in the searches and then at 540 eV. HSE06, DD-PBE0 and HISS are single points at those structures, at 510 eV. DD-PBE0 has 1/ε∞ = 0.256 of exact exchange, by the film's calculated ε∞, and HISS is a double range-separated hybrid. An even number of electrons was relaxed without spin, and then tested for a lower magnetic state in r²SCAN, but not in the hybrids. \"HSE06, relaxed\" is no single point, but has each structure converged again in HSE06. At each charge DFT relaxed starting structures about the site. Where a first round of those gave a form of the wanted sort, with an even number of electrons, a learned potential proposed more. The lowest form of that sort was taken, which needn't be the lowest in the cell. Where hops were searched, it then settled, step by step, into any lower minimum that it reaches with its charge kept, either over less than 0.2 eV or, if that minimum is no hop away, by a way no higher than its lowest hop. The film wasn't annealed about it. Only whole, neutral N₂ was searched. The first starts lay within about 3.5 Å of the chosen O, and were followed wherever they relaxed to. No dispersion correction was added, which would lower a molecule's energy in the film. Its turning and rattling are treated as harmonic vibrations, which is crude in a wide void. A formation energy counts from the free molecule at rest. The edges are from a 2×2×2 mesh through Γ. Electrons that spread over more than a quarter of the atoms are the band's, and give no value. Atoms' charges and spins, lengths and harmonic wavenumbers are r²SCAN's, the last with all but the defect's own atoms held. A free energy adds the ideal gases, those atoms' modes and an O₂'s spin states, less the chosen O's three modes for each O of the film that those atoms include or replace, and no other change in the film's vibrations or edges. To see whether the glass itself had relaxed, each of r²SCAN's forms was undone and relaxed, which can miss a gain. A form one hop away wasn't, and may include one. It's the end of a hop that was recorded, and others may end lower. In, Ga and Zn count as bonded to O, F or N within 2.65, 2.35 and 2.5 Å, and to Cl within 0.35 more. Two anions are bonded within 2.1 Å, or 2.3 with Cl. A metal's count of O leaves out an added O₂. Its bond to O is broken or made if it passes that length by 0.15 Å on both sides. Coordinates are in Å from the middle of the defect's anions, or from the O that has most of a lone hole, as are a form's distances to the chosen site and to other forms. The film's change leaves out any atom that is added or taken out, with its bonds.", "film's_making": "The film is modelled by 7 cubic, periodic and stoichiometric cells of 162 atoms, with no surface and no hydrogen of their own. A learned potential cooled each from a melt, at 10 K/ps from 1,900 to 700 K, at no pressure. 1 more of this film's cells was dropped for beginning to crystallise. r²SCAN relaxed the cells to zero pressure, though a cube keeps a shear stress of about 1 GPa, and aged them: it put a vacancy (neutral, and +2) or a proton at each O, or a hydride beside each metal atom, relaxed, undid that and relaxed again, and kept any form that was over 0.04 eV lower with no O–O or metal–metal bond. A wider search can still find lower ones. A sputtered or ALD film isn't made so, and its structure may differ.", "known_errors": "At 30 sites of ten such defects in three compositions, r²SCAN's search was repeated with up to twice the starts and other random shakes. Of their 55 forms, 51 kept their energy within 0.05 eV. The other four differed by 0.3 to 0.5 eV (20 to 35% of r²SCAN's mean gap), two each way, so a search can miss a lower form. In cells four times as large, relaxed again in r²SCAN at the lower cutoff and with no new search, 55 formation energies moved by 0.13 eV, and 39 levels by 0.12 (root mean squares; both about 9% of that gap). Those of charged added O, of two holes and of two trapped electrons moved by up to 0.5. At the same structures, 16 r²SCAN levels differed in VASP by 0.04 eV, and 47 formation energies by 0.08 (root mean squares; 3 and 6% of that gap).", "lab_check": "No energy or level of this defect in an amorphous film was compared with a measurement, so those and their trends with composition are unchecked.", "cell": {"atoms": "In30 Ga6 Zn36 O90", "side_Å": 12.75, "film's_density_g/cm³": 6.14}, "site": "cell 4, site 74, an O that was chosen beside its cell's widest void", "cell's_gap_eV": {"r²SCAN": 1.13, "HSE06": 2.22, "DD-PBE0": 2.97, "HISS": 3.11, "HSE06, relaxed": 2.28}, "charges": [{"charge": "0", "starting_structures": "27", "it_is": "an N₂ molecule", "bonds": ["N–N at 1.099 Å"], "its_anions": [{"atom": "N", "its_metals_(and_how_many_O_each_has)": "none", "Bader_charge_e": -0.11}, {"atom": "N", "its_metals_(and_how_many_O_each_has)": "Zn at 2.32 Å (4 O)", "Bader_charge_e": -0.05}], "from_the_chosen_site_Å": 2.57, "film's_change": {"furthest_move": "O by 0.38 Å", "bonds_broken": "1 Zn–O"}, "atoms_within_3.5_Å_xyz": "N 0.16 0.36 -0.38; N -0.16 -0.36 0.38; Zn -1.75 -1.98 -0.11; O -2.75 -0.25 0.10; O 2.63 0.32 0.89; O -0.43 0.81 2.64; O 1.00 -2.62 0.08; O -1.16 -1.64 -2.00; Zn 2.24 1.89 -0.17; Zn 1.48 0.30 2.64; Ga -1.07 -0.01 -2.87; In 2.70 -1.55 -0.08; O -1.81 2.55 0.63; O -1.57 1.69 -2.22; In -0.36 3.06 -1.10; In -2.49 0.84 1.96; Zn -0.25 2.62 2.00; O 1.57 2.21 -1.93; O 0.92 3.19 0.59", "its_own_atoms'_wavenumbers_cm⁻¹": [2316, 274, 246, 224, 179, 139], "formation_energy_eV": {"r²SCAN": 1.18, "HSE06": 1.6, "DD-PBE0": 1.58, "HISS": 1.44, "HSE06, relaxed": 1.59}, "to_add_for_a_free_energy_eV": {"against": "1 bar of N₂", "100 °C": 0.61}}], "note_on_the_runs": "A run of rough relaxations has up to four, with the time of all and the steps of the longest.", "run_times": ["rough r²SCAN relaxations of a search, in our DFT code, 8 runs (162 to 164 atoms): 86 to 832 s each on 4 vCPUs (AMD EPYC, Intel Xeon).", "relaxations with a learned potential, and not DFT (164 atoms): 8 s on one shared H100.", "r²SCAN relaxation and single point, in our DFT code (164 atoms): 250 s on 8 vCPUs (Intel Xeon).", "single points in HSE06, DD-PBE0, HISS, with the search for lower states, in our DFT code (164 atoms): 43 s on one H100.", "HSE06 relaxation and single point, in our DFT code (164 atoms): 25 s on one H100.", "r²SCAN force constants by finite differences, in our DFT code, 2 runs (162 to 164 atoms): 167 to 596 s each on 8 vCPUs (AMD EPYC, Intel Xeon).", "the molecule N₂ in each method, with its modes, in our DFT code (2 atoms): 102 s on 8 vCPUs (AMD EPYC).", "rough r²SCAN relaxations of a search, in our DFT code (162 atoms): 12 s on one H200.", "r²SCAN relaxation and single point, in our DFT code (162 atoms): 12 s on one H200.", "single points in HSE06, DD-PBE0, HISS, with the search for lower states, in our DFT code (162 atoms): 39 s on one H200.", "HSE06 relaxation and single point, in our DFT code (162 atoms): 19 s on one H200.", "single points in r²SCAN, HSE06, DD-PBE0, HISS, with the search for lower states, in our DFT code (162 atoms): 144 s on one H200.", "single points in HSE06, with the search for lower states, in our DFT code (162 atoms): 42 s on one H200."]}